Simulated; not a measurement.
{"series": "Adsorption of SiH3(NMe2) on NHx-ended silicon nitride", "what_changes": "its form and face", "about": "These values are gathered from the members' own records, and the series may have further members that aren't given here. A pair of members is compared in the methods that have both. The methods disagree on it if two put it in opposite orders, each by more than any stated margin, and it's otherwise too close to tell if one is within that margin. Signs are counted likewise. A percentage is null where the mean size is within the margin. Agreement between methods doesn't show that they're right.", "quantities": [{"quantity": "adsorption energy, in eV", "methods_and_checks": ["Plane-wave PAW DFT, with one adsorbate in a periodic slab's cell. A learned potential proposed the poses, r²SCAN+rVV10 relaxed the best, and the other functionals took its lowest structure, which they relaxed again on metals and left as it was elsewhere, so another form may be lower in them. Each value is for the lowest structure found in which the adsorbate stays whole, counted from the clean slab and the free adsorbate, and is negative for binding. A member that reacted in every start, or in effect in its lowest structure, is missing. Reactions weren't searched for and no barrier was calculated, so a member with no remark on a lower product may be only metastable too. Members can also differ in their cell, as each one's coverage shows, and unlike surfaces in their slab's thickness and in how fully they're ended."], "members": [{"member": "β-Si₃N₄(0001) with 6.0 NH₂ and 6.0 NH per nm²", "note": "0.7 per nm²; hydrogen-bonded; its class is unchecked against measurements", "r²SCAN+rVV10": -0.4, "rev-vdW-DF2": -0.37, "RPBE-D3": -0.42, "HSE06-D3": -0.45, "ωB97M-V": -0.42}, {"member": "β-Si₃N₄(10-10) with 4.5 NH₂ and 4.5 NH per nm²", "note": "0.8 per nm²; no bond to the surface; its class is unchecked against measurements", "r²SCAN+rVV10": -0.53, "rev-vdW-DF2": -0.48, "RPBE-D3": -0.55, "HSE06-D3": -0.62, "ωB97M-V": -0.59}, {"member": "amorphous Si₃N₄ with 4.3 NH₂ and 4.3 NH per nm²", "note": "0.9 per nm²; hydrogen-bonded; counted from a metastable form of the clean slab; its class is unchecked against measurements", "r²SCAN+rVV10": -0.59, "rev-vdW-DF2": -0.55, "RPBE-D3": -0.61, "HSE06-D3": -0.73, "ωB97M-V": -0.64}], "agreement": {"margin": 0.05, "all methods": {"on_each_member's_sign": {"agree": 3, "disagree": 0}, "on_each_pair's_order": {"agree": 2, "disagree": 0, "too_close_to_tell": 1}}, "rev-vdW-DF2 against r²SCAN+rVV10": {"on_each_member's_sign": {"agree": 3, "disagree": 0}, "on_each_pair's_order": {"agree": 3, "disagree": 0}, "mean_difference": 0.04, "mean_absolute_difference_as_percent_of_the_mean_size": 7.9, "mean_absolute_difference_in_changes_between_members_as_percent_of_their_mean_size": 10.5}, "RPBE-D3 against r²SCAN+rVV10": {"on_each_member's_sign": {"agree": 3, "disagree": 0}, "on_each_pair's_order": {"agree": 3, "disagree": 0}, "mean_difference": -0.02, "mean_absolute_difference_as_percent_of_the_mean_size": 3.9, "mean_absolute_difference_in_changes_between_members_as_percent_of_their_mean_size": 0.0}, "HSE06-D3 against r²SCAN+rVV10": {"on_each_member's_sign": {"agree": 3, "disagree": 0}, "on_each_pair's_order": {"agree": 3, "disagree": 0}, "mean_difference": -0.0933, "mean_absolute_difference_as_percent_of_the_mean_size": 18.4, "mean_absolute_difference_in_changes_between_members_as_percent_of_their_mean_size": 47.4}, "ωB97M-V against r²SCAN+rVV10": {"on_each_member's_sign": {"agree": 3, "disagree": 0}, "on_each_pair's_order": {"agree": 2, "disagree": 0, "too_close_to_tell": 1}, "mean_difference": -0.0433, "mean_absolute_difference_as_percent_of_the_mean_size": 8.6, "mean_absolute_difference_in_changes_between_members_as_percent_of_their_mean_size": 21.1}}}]}